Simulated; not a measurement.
{"formula": "LaIrF7", "space_group": "P2_1/c", "property": "Bader charges", "method": {"name": "r²SCAN, with Bader's analysis of the density", "program": "our DFT code", "known_error": "In our tests on over 100 crystals, our DFT code's and VASP's mean charges of an element differed by 0.01 e in the median, and by about 0.3 e at most, in perchlorates, where our DFT code's match a calculation with all the electrons."}, "notes": ["Sites are numbered by element in the order of the structure's list, and are given only where an element's atoms differ by 0.05 e or more.", "A Bader charge is not an oxidation state: in a salt it's usually smaller, and in an alloy it also counts how the atoms share the space.", "Our own script averages the atoms' charges, and gives any maximum of the density on a bond between two like atoms of a non-metal or metalloid to those atoms.", "The values leave out spin–orbit coupling.", "The remaining notes are on the crystal's structure and ground state.", "With spin–orbit coupling a gap in r²SCAN is usually too narrow, so it needn't be nearer the real one than the gap without.", "The magnetic orders were compared without spin–orbit coupling, which is strong on Ir, and can change which is lowest.", "r²SCAN can choose the wrong magnetic order, or give one to a crystal that really has none."], "caution": "The crystal's structure or ground state is in some doubt; see the notes after the results.", "structure": {"cell": {"a": 9.299, "b": 5.6, "c": 12.555, "beta": 118.55}, "sites": [["La", "4e", 0.1906, 0.2463, 0.2663], ["Ir", "4e", 0.2725, 0.7454, 0.0429], ["F", "4e", 0.0379, 0.7424, 0.9513], ["F", "4e", 0.0395, 0.6046, 0.7323], ["F", "4e", 0.2575, 0.5566, 0.1699], ["F", "4e", 0.2683, 0.0301, 0.1267], ["F", "4e", 0.2901, 0.5617, 0.4178], ["F", "4e", 0.2814, 0.0433, 0.4625], ["F", "4e", 0.4927, 0.2342, 0.3639]], "relaxed_in": "r²SCAN", "starting_structure": "a guess, made by putting other elements into another crystal's structure, and relaxing or resizing it with learned potentials"}, "values": {"mean_charges_e": {"La": 2.43, "Ir": 2.23, "F": -0.67}, "charges_of_unlike_sites_e": {"F1": -0.63, "F2": -0.77, "F3": -0.67, "F4": -0.63, "F5": -0.67, "F6": -0.64, "F7": -0.64}, "mean_basin_volumes_Å3": {"La": 17.8, "Ir": 12.2, "F": 15.1}}, "ground_state": {"method": "r²SCAN", "program": "our DFT code", "energy_above_hull_meV_per_atom": 0, "magnetic_order": "antiferromagnetic", "kind_of_order_is_decided_in_this_method": false}, "notes_on_the_results": {"notes": ["The basins leave out 5% of the cell, where the density is under 0.001 electrons per bohr³.", "The remaining notes are on the crystal's structure and ground state.", "The magnetic order is undecided, since the lowest states are too close to rank with confidence.", "The gap depends on the order: in r²SCAN and on the same k-points, another state, with a net moment of 0.5 μB per formula unit, has a gap that is 0.11 eV narrower.", "The ground state's band edges weren't searched for again with spin–orbit coupling, so its gap with that may be too wide.", "Without a U, the gap in r²SCAN of a compound with moments on an open d shell can be several times too narrow."]}, "run_times": {"this_property": ["Our DFT code, r²SCAN single point with Bader charges (36 atoms, 72 k-points, spin-polarised): 2.7 min on 16 vCPUs (AMD EPYC)."]}}